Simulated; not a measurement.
{"property": "nucleation of a metal on a surface: a small cluster, flat against heaped", "metal": "Ru", "atoms": 3, "substrate": "bare TiC(100)", "series": ["Ru clusters on bare TiC(100), by the number of atoms", "Clusters of 3 atoms on bare TiC(100), by the metal", "Clusters of 3 Ru atoms, by the substrate"], "slab": "The slab was cut from the bulk crystal, with 4 atomic layers. The lowest 2 are held at the bulk's places. Its cell has 104 atoms. ", "method": "Plane-wave PAW DFT, with a dipole correction, a 3×3 k-mesh and 0.15 eV of Gaussian smearing, from which the energies are extrapolated to none. r²SCAN+rVV10 (cutoff 450 eV) chose the structures. RPBE (420 eV) and PBEsol (420 eV) relaxed those again wherever they give a value, with no wider search. All are on r²SCAN+rVV10's lattice. In the DFT code each final energy had a search for lower electronic states with collinear spins, which doesn't try every magnetic order. There is no spin–orbit, zero-point or thermal term, and no vibrations were calculated. The free atom is in each method's lowest state, which needn't be the real atom's.", "search": "The learned potentials PET-MAD-S v1.6.0 and PET-OMat-S v1.0.0 (with D3) and a third one relaxed 370 random, grown and altered starts, and any that split or came within 4.3 Å of its periodic image was dropped. r²SCAN+rVV10 at 450 eV on a 2×2 k-mesh shifted off Γ began to relax 21 of their low structures, and went on with 8, of which 5 had the full settings. A potential also chose some of the relaxations' steps, but every structure here ends on DFT's own forces (at most 0.06 eV/Å, or 0.08 in the other relaxed methods).", "definitions": "A cluster is heaped if an atom sits on top of others, or stands over 1.2 Å above one and clearly further from the slab, so an upright one counts. Any other is called flat, and can be tilted, puckered or even three-dimensional. Either may be a saddle. One under which a bond of the slab has parted counts apart, as reacted. Reactions, alloying and defects weren't searched for. But for their difference, the energies are of the lower of flat and heaped, and a positive binding is a gain.", "known_errors": "This method missed our own marks against measurements. In r²SCAN+rVV10, dimers' binding on metals had a median error of 47% (0.09 eV; always guessing the measured median gives 34%), too strong in 6 of 14, with the right sign in 10 of 11 changes over 0.1 eV. Lone atoms' binding, nearly all on metals, had a median error of 26% (0.53 eV; always guessing the measured median gives 15%), too strong in 21 of 26, with the right sign in 48 of 62 changes over 0.1 eV. Whether the flat cluster of six is the lower gave the observed wetting in 50 of 59 pairs, and wrongly said 'wets' in 9 and 'does not wet' in 0, while guessing that metals alone are wetted gets 50. No nitride, silica or passivated face was among these. A search of twice the effort from another seed, on 25 random pairs of this sort, ended over 0.1 eV lower for 8 of 129 structures and as much higher for 1 (by at most 1.2 eV, or 11% of that one's binding against free atoms). It found 6 forms that the first hadn't, and missed 3. With a denser mesh (and a metal one layer thicker) or a wider sheet, the binding per atom of 12 clusters of four against free atoms moved by at most 0.09 eV (2%). Heaped less flat moved by at most 0.11 eV (10% of its mean size), but for one case whose new search missed the lowest heap, by 2.0 eV.", "doubts": ["Some of these results are doubtful; see the notes after them."], "energies_eV": {"heaped less flat, for the whole cluster (positive if flat is lower)": {"r²SCAN+rVV10": 1.92, "PBEsol": 1.97}, "binding per atom, against lone adatoms": {"r²SCAN+rVV10": 0.47, "RPBE": 0.52, "PBEsol": 0.55}, "binding of the last atom, against a lone adatom": {"r²SCAN+rVV10": 0.64, "PBEsol": 0.49}, "energy per atom over the bulk metal": {"r²SCAN+rVV10": 1.9, "RPBE": 1.7, "PBEsol": 1.95}, "binding per atom, against free atoms": {"r²SCAN+rVV10": 4.77, "RPBE": 4.27, "PBEsol": 5.81}}, "agreement_on_the_sign": {"heaped less flat, for the whole cluster (positive if flat is lower)": "all 2 methods agree", "binding per atom, against lone adatoms": "all 3 methods agree"}, "changes_of_form": ["In RPBE the heaped cluster reacted with the surface."], "reacted_over_the_lowest_intact_in_r²SCAN+rVV10_eV": -0.52, "structures_in_r²SCAN+rVV10": {"surface_cell_ang": [[11.02, 0.0], [0.0, 11.02]], "flat": {"shape": "planar", "raised_atoms": 0, "distances_between_neighbours_ang": [2.37, 2.37, 3.08], "each_atom's_nearest_in_the_slab_ang": ["C 1.91", "C 1.89", "C 1.91"], "heights_over_the_clean_slab's_highest_atom_but_H_ang": [1.89, 1.84, 1.89], "largest_move_of_a_slab_atom_but_H_ang": 0.11, "bader_charge_e": -0.09, "atoms'_Hirshfeld_moments_muB": [1.1, 1.1, 1.1], "moment_of_the_cell_muB": 3.6, "work_function_eV": 4.03, "binding_within_the_cluster_lifted_off_and_frozen_eV": 5.77, "binding_of_that_frozen_cluster_to_the_slab_eV": 8.54, "distance_to_its_periodic_image_ang": 8.0, "atoms_from_its_middle_ang": ["Ru -0.29 -1.63 0.02", "Ru 1.18 0.23 -0.03", "Ru -0.89 1.39 0.02"], "nearest_slab_atoms_ang": ["C 1.36 0.27 -1.91", "C -0.40 -2.30 -1.77", "C -1.25 1.96 -1.78", "Ti -0.92 -0.18 -1.98", "Ti 0.93 2.46 -1.94", "Ti 1.81 -1.92 -1.94", "Ti 3.50 0.70 -1.99", "Ti -3.43 1.53 -1.98", "Ti -2.58 -2.73 -1.97"]}, "heaped": {"shape": "planar", "raised_atoms": 1, "distances_between_neighbours_ang": [2.44, 2.44, 2.52], "each_atom's_nearest_in_the_slab_ang": ["C 3.27", "C 1.98, C 2.03", "C 1.98, C 2.03"], "heights_over_the_clean_slab's_highest_atom_but_H_ang": [3.81, 1.72, 1.72], "largest_move_of_a_slab_atom_but_H_ang": 0.77, "bader_charge_e": 0.2, "atoms'_Hirshfeld_moments_muB": [2.6, 0.2, 0.2], "moment_of_the_cell_muB": 3.1, "work_function_eV": 4.11, "binding_within_the_cluster_lifted_off_and_frozen_eV": 6.37, "binding_of_that_frozen_cluster_to_the_slab_eV": 6.01, "distance_to_its_periodic_image_ang": 8.6, "atoms_from_its_middle_ang": ["Ru 0.01 0.00 1.39", "Ru -0.25 1.24 -0.70", "Ru 0.24 -1.24 -0.69"], "nearest_slab_atoms_ang": ["C 1.14 0.23 -1.67", "C -1.29 1.96 -2.28", "C -0.43 -2.31 -2.28", "Ti -1.05 -0.21 -2.55", "Ti 0.95 2.52 -2.49", "Ti 1.84 -1.96 -2.50"]}, "reacted": {"shape": "planar", "distances_between_neighbours_ang": [2.58, 2.58], "each_atom's_nearest_in_the_slab_ang": ["C 1.99, C 2.02", "C 1.97, C 2.05", "C 1.99, C 2.02"], "heights_over_the_clean_slab's_highest_atom_but_H_ang": [1.73, 1.72, 1.73], "slab_bonds_parted": {"C–Ti": 1}, "largest_move_of_a_slab_atom_but_H_ang": 0.86, "bader_charge_e": 0.12, "atoms'_Hirshfeld_moments_muB": [0.0, 0.0, 0.0], "moment_of_the_cell_muB": 0.0, "work_function_eV": 3.95, "distance_to_its_periodic_image_ang": 8.3, "atoms_from_its_middle_ang": ["Ru -0.48 -1.83 0.00", "Ru -1.03 0.69 -0.01", "Ru 1.51 1.14 0.00"], "nearest_slab_atoms_ang": ["C -2.05 1.37 -1.56", "C 0.51 -0.34 -0.88", "C -1.20 -2.87 -1.57", "C 2.19 2.22 -1.56", "Ti 2.75 0.02 -1.80", "Ti 1.04 -2.55 -1.80", "Ti 0.06 1.96 -1.85", "Ti -1.78 -0.80 -1.86"]}}, "lone_adatom": {"binding_against_the_free_atom_eV": {"r²SCAN+rVV10": 4.3, "RPBE": 3.76, "PBEsol": 5.26}, "in_r²SCAN+rVV10": {"each_atom's_nearest_in_the_slab_ang": ["C 2.00, C 2.00"], "heights_over_the_clean_slab's_highest_atom_but_H_ang": [1.58], "largest_move_of_a_slab_atom_but_H_ang": 0.24, "bader_charge_e": 0.16, "atoms'_Hirshfeld_moments_muB": [1.3], "moment_of_the_cell_muB": 1.8, "work_function_eV": 4.06}}, "free_atom's_unpaired_electrons": {"r²SCAN+rVV10": 4.0, "RPBE": 4.0, "PBEsol": 4.0}, "bulk_metal_cohesive_energy_eV": {"r²SCAN+rVV10": 6.67, "RPBE": 5.98, "PBEsol": 7.77}, "clean_slab_in_r²SCAN+rVV10": {"work_function_eV": 4.5}, "other_runs": "Those of the lone adatom, the clean slab and the other references are in this pair's record of two atoms, and each smaller cluster's in its own.", "notes_on_the_results": {"doubts": ["With 3 Ru a reacted structure lies lower in r²SCAN+rVV10, so the intact ones that the energies use are only metastable."]}, "run_times": ["relaxations with a learned potential, and not DFT, 4 runs (107 atoms): 1 to 11 s each on one shared H100.", "search for a cluster's structures on the learned potential PET-MAD-S v1.6.0 (107 atoms): 666 s on 8 vCPUs (AMD EPYC).", "search for a cluster's structures on the learned potential PET-OMat-S v1.0.0 (107 atoms): 545 s on 8 vCPUs (AMD EPYC).", "r²SCAN+rVV10 points of a first look at a cluster, in the DFT code, 8 runs (107 atoms): 101 to 196 s each on 16 vCPUs (AMD EPYC, Intel Xeon).", "r²SCAN+rVV10 points of a first look at a cluster (first steps chosen on PET-MAD-S v1.6.0, corrected to them), in the DFT code, 8 runs (107 atoms): 140 to 388 s each on 16 vCPUs (AMD EPYC, Intel Xeon).", "r²SCAN+rVV10 points of a first look at a cluster (first steps chosen on PET-OMat-S v1.0.0, corrected to them), in the DFT code, 5 runs (107 atoms): 119 to 216 s each on 16 vCPUs (AMD EPYC, Intel Xeon).", "r²SCAN+rVV10 points that relax a cluster (first steps chosen on PET-OMat-S v1.0.0, corrected to them), in the DFT code (107 atoms): 222 s on 16 vCPUs (Intel Xeon).", "r²SCAN+rVV10 points that relax a cluster, in the DFT code (107 atoms): 224 s on 16 vCPUs (AMD EPYC).", "r²SCAN+rVV10 points that relax a cluster (first steps chosen on PET-MAD-S v1.6.0, corrected to them), in the DFT code, 2 runs (107 atoms): 213 to 741 s each on 16 vCPUs (AMD EPYC, Intel Xeon).", "r²SCAN+rVV10 points that relax a cluster (first steps chosen on PET-MAD-S v1.6.0, corrected to them), in the DFT code (107 atoms): 53 s on 8 vCPUs (AMD EPYC).", "r²SCAN+rVV10 points that relax a cluster, with the search for lower states (first steps chosen on PET-MAD-S v1.6.0, corrected to them), in the DFT code, 2 runs (107 atoms): 445 to 531 s each on 32 vCPUs (AMD EPYC, Intel Xeon).", "r²SCAN+rVV10 points that relax a cluster, with the search for lower states (first steps chosen on PET-OMat-S v1.0.0, corrected to them), in the DFT code (107 atoms): 416 s on 32 vCPUs (AMD EPYC).", "r²SCAN+rVV10 points that relax a cluster, with the search for lower states, in the DFT code, 2 runs (107 atoms): 363 to 3,187 s each on 32 vCPUs (AMD EPYC).", "RPBE points that relax a cluster, with the search for lower states (first steps chosen on PET-OMat-S v1.0.0, corrected to them), in the DFT code (107 atoms): 331 s on 32 vCPUs (AMD EPYC).", "PBEsol points that relax a cluster, with the search for lower states (first steps chosen on PET-OMat-S v1.0.0, corrected to them), in the DFT code (107 atoms): 421 s on 32 vCPUs (AMD EPYC).", "r²SCAN+rVV10 single points of a cluster lifted off its slab, with the search for lower states, in the DFT code, 2 runs (3 atoms): 128 to 233 s each on 8 vCPUs (AMD EPYC).", "RPBE points that relax a cluster, with the search for lower states, in the DFT code (107 atoms): 169 s on 32 vCPUs (AMD EPYC).", "PBEsol points that relax a cluster, with the search for lower states, in the DFT code (107 atoms): 310 s on 32 vCPUs (AMD EPYC)."]}